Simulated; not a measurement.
{"material": "Ta2Si", "structure_type": "CuAl2 type", "space_group": "I4/mcm (140)", "method": "Plane-wave PAW DFT, on a perfect, fully ordered crystal. r²SCAN, PBEsol and RPBE each relaxed it at 0 K within its space group, and searched its primitive cell for a lower electronic or magnetic state. Each keeps its own lattice. The main method is r²SCAN, whose lattice and moments any further method takes, with no such search. Spin–orbit coupling is left out unless it's named. The values are thermal means at 295 K over the interpolated bands' Fermi surface, of both spins. ρλ is the resistivity times the mean free path if every state has the same path, and at equal specularity and reflection a lower one usually means that walls and grain boundaries cost less. Its mean is that of the mean conductivity. The ballistic conductance is per area of the named plane. Sheets are counted in the double-zone scheme where the space group sticks bands together. A separate HSE06 run did search for a lower state, and the doubts give its result. These values have no lab check of their own.", "conventional_cell_by_method": {"r²SCAN": {"a_A": 6.166, "c_A": 5.0513}, "PBEsol": {"a_A": 6.1338, "c_A": 5.0426}, "RPBE": {"a_A": 6.2225, "c_A": 5.1107}}, "primitive_cell_in_r²SCAN": {"vectors_A": [[-3.083, 3.083, 2.5257], [3.083, -3.083, 2.5257], [3.083, 3.083, -2.5257]], "fractional_sites": [["Ta", 0.1635, 0.3365, 0.5], ["Ta", 0.3365, 0.8365, 0.1729], ["Ta", 0.8365, 0.6635, 0.5], ["Ta", 0.6635, 0.1635, 0.8271], ["Si", 0.75, 0.75, 0.0], ["Si", 0.25, 0.25, 0.0]]}, "by_method": {"r²SCAN": {"rho_lambda_1e-16_ohm_m2": {"along a": 18.1, "along c": 14.3, "mean": 16.6}, "ballistic_conductance_1e15_S_m2": {"(001)": 0.496, "(100)": 0.413, "(110)": 0.417, "(101)": 0.464, "(111)": 0.466, "mean over all planes": 0.452}, "area_of_both_spins_per_A2": 18.4, "mean_speed_1e5_m_s": 4.49, "states_per_eV_and_atom": 0.475}, "PBEsol": {"rho_lambda_1e-16_ohm_m2": {"along a": 18.9, "along c": 14.5, "mean": 17.2}, "ballistic_conductance_1e15_S_m2": {"(001)": 0.481, "(100)": 0.396, "(110)": 0.396, "(101)": 0.455, "(111)": 0.453, "mean over all planes": 0.437}, "area_of_both_spins_per_A2": 17.8, "mean_speed_1e5_m_s": 4.18, "states_per_eV_and_atom": 0.494}, "RPBE": {"rho_lambda_1e-16_ohm_m2": {"along a": 18.5, "along c": 14.5, "mean": 17.0}, "ballistic_conductance_1e15_S_m2": {"(001)": 0.487, "(100)": 0.404, "(110)": 0.407, "(101)": 0.456, "(111)": 0.457, "mean over all planes": 0.442}, "area_of_both_spins_per_A2": 18.0, "mean_speed_1e5_m_s": 4.12, "states_per_eV_and_atom": 0.524}, "r²SCAN with spin–orbit coupling": {"rho_lambda_1e-16_ohm_m2": {"along a": 26.1, "along c": 19.4, "mean": 23.4}, "ballistic_conductance_1e15_S_m2": {"(001)": 0.358, "(100)": 0.285, "(110)": 0.291, "(101)": 0.333, "(111)": 0.333, "mean over all planes": 0.321}, "area_of_both_spins_per_A2": 13.1, "mean_speed_1e5_m_s": 4.21, "states_per_eV_and_atom": 0.35}, "LAK": {"rho_lambda_1e-16_ohm_m2": {"along a": 17.8, "along c": 13.6, "mean": 16.1}, "ballistic_conductance_1e15_S_m2": {"(001)": 0.522, "(100)": 0.421, "(110)": 0.43, "(101)": 0.479, "(111)": 0.483, "mean over all planes": 0.466}, "area_of_both_spins_per_A2": 19.0, "mean_speed_1e5_m_s": 4.86, "states_per_eV_and_atom": 0.443}, "TASK": {"rho_lambda_1e-16_ohm_m2": {"along a": 17.5, "along c": 13.5, "mean": 15.9}, "ballistic_conductance_1e15_S_m2": {"(001)": 0.525, "(100)": 0.426, "(110)": 0.434, "(101)": 0.485, "(111)": 0.487, "mean over all planes": 0.47}, "area_of_both_spins_per_A2": 19.2, "mean_speed_1e5_m_s": 4.87, "states_per_eV_and_atom": 0.453}, "HSE06": {"rho_lambda_1e-16_ohm_m2": {"along a": 18.1, "along c": 14.0, "mean": 16.5}, "ballistic_conductance_1e15_S_m2": {"(001)": 0.507, "(100)": 0.412, "(110)": 0.419, "(101)": 0.466, "(111)": 0.47, "mean over all planes": 0.454}, "area_of_both_spins_per_A2": 18.5, "mean_speed_1e5_m_s": 5.43, "states_per_eV_and_atom": 0.382}}, "mean_rho_lambda": {"range_across_methods_as_percent_of_their_mean": 42.0, "over_copper's_in_the_same_functional": {"r²SCAN": 2.53, "PBEsol": 2.63, "RPBE": 2.45, "r²SCAN with spin–orbit coupling": 3.55, "LAK": 2.44, "TASK": 2.43, "HSE06": 2.51}}, "sheets_in_r²SCAN_at_0_K_with_at_least_1_percent_of_the_area": [{"copies": 1, "form": "closed, around electrons", "percent_of_the_area": 59.0, "mean_speed_1e5_m_s": 4.7}, {"copies": 1, "form": "open", "percent_of_the_area": 33.0, "mean_speed_1e5_m_s": 4.13}, {"copies": 1, "form": "closed, around holes", "percent_of_the_area": 2.4, "mean_speed_1e5_m_s": 4.2}, {"copies": 4, "form": "closed, around holes", "percent_of_the_area": 5.0, "mean_speed_1e5_m_s": 4.14}], "percent_of_the_projected_states_within_0.1_eV_of_the_Fermi_level_in_r²SCAN": {"Ta s": 4, "Ta p": 5, "Ta d": 85, "Si p": 4, "Si d": 2}, "notes_on_the_results": {"doubts": ["In HSE06 the program warned of a possible lower state, with a gap or unpaired spins, though true metals can get that warning too. A search of the primitive cell found none."]}, "run_times": ["r²SCAN relaxation of the crystal, with a search for lower electronic states, in the DFT code (6 atoms): 246 s on 16 vCPUs (AMD EPYC).", "PBEsol relaxation of the crystal, with a search for lower electronic states, in the DFT code (6 atoms): 151 s on 32 vCPUs (AMD EPYC).", "RPBE relaxation of the crystal, with a search for lower electronic states, in the DFT code (6 atoms): 161 s on 32 vCPUs (AMD EPYC).", "r²SCAN Fermi surface, in the DFT code (6 atoms): 38 s on 16 vCPUs (AMD EPYC).", "PBEsol Fermi surface, in the DFT code (6 atoms): 15 s on 16 vCPUs (AMD EPYC).", "RPBE Fermi surface, in the DFT code (6 atoms): 20 s on 16 vCPUs (AMD EPYC).", "r²SCAN with spin–orbit coupling Fermi surface, in the DFT code (6 atoms): 67 s on 16 vCPUs (AMD EPYC).", "LAK Fermi surface, in the DFT code (6 atoms): 27 s on 16 vCPUs (AMD EPYC).", "TASK Fermi surface, in the DFT code (6 atoms): 23 s on 16 vCPUs (AMD EPYC).", "HSE06 Fermi surface, in the DFT code (6 atoms): 61 s on 16 vCPUs (AMD EPYC).", "HSE06 Fermi surface after a search for lower electronic states, in the DFT code (6 atoms): 193 s on 16 vCPUs (AMD EPYC)."]}